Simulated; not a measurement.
{"formula": "GeAsTe3", "space_group": "P-31m", "property": "infrared spectrum", "method": {"name": "r²SCAN+rVV10, from the harmonic vibrations at Γ and the Born charges, with the response to a field in r²SCAN", "program": "dft", "known_error": "In our tests of r²SCAN on 200 measured infrared and Raman lines of 41 crystals, half of the frequencies were within 1.6% and nine in ten within 7%, soft ones worst, but no intensity was compared with a measurement."}, "notes": ["By symmetry, the optical modes are 3A1g + 5Eg, seen in Raman spectra alone; 3A2u + 4Eu, seen in infrared spectra alone; and A1u + 2A2g, seen in neither.", "Only a few kinds of bond are examined in naming a mode's motion, so it may also stretch others.", "The lines are at their harmonic, transverse frequencies. Stability away from Γ wasn't calculated. Intensities are areas, averaged over directions and for a mole of the formula as it's written. A relative one has the largest as 100, and is null where symmetry forbids the line. Brackets give the direction of the field that is absorbed. Only the main shares of the kinetic energy are given.", "The values leave out spin–orbit coupling."], "caution": "The crystal's structure or ground state is in some doubt; see the notes after the results.", "values": {"infrared_active_lines": 7, "strongest_line_cm-1": 52, "its_intensity_km_per_mol": 875, "total_intensity_km_per_mol": 2295, "highest_polar_longitudinal_frequency_cm-1": 235, "lines": [{"frequency_cm-1": 23, "symmetry": "A2g", "relative_intensity": null, "raman_active": false, "kinetic_energy": "As 74%, Te 26%"}, {"frequency_cm-1": 48, "symmetry": "A2g", "relative_intensity": null, "raman_active": false, "kinetic_energy": "Te 74%, As 26%", "motion": "turns Ge₂Te₆ groups"}, {"frequency_cm-1": 52, "symmetry": "Eu (⊥ c)", "relative_intensity": 100, "raman_active": false, "kinetic_energy": "Te 82%", "motion": "bends Ge₂Te₆ groups"}, {"frequency_cm-1": 58, "symmetry": "Eg", "relative_intensity": null, "raman_active": true, "kinetic_energy": "Te 98%", "motion": "bends Ge₂Te₆ groups"}, {"frequency_cm-1": 59, "symmetry": "A2u (∥ c)", "relative_intensity": 0, "raman_active": false, "kinetic_energy": "Ge 56%, Te 30%", "motion": "bends Ge₂Te₆ groups"}, {"frequency_cm-1": 77, "symmetry": "Eg", "relative_intensity": null, "raman_active": true, "kinetic_energy": "Te 76%, Ge 24%", "motion": "bends Ge₂Te₆ groups"}, {"frequency_cm-1": 83, "symmetry": "Eu (⊥ c)", "relative_intensity": 59, "raman_active": false, "kinetic_energy": "Te 49%, As 42%"}, {"frequency_cm-1": 96, "symmetry": "A1u", "relative_intensity": null, "raman_active": false, "kinetic_energy": "Te 100%", "motion": "bends Ge₂Te₆ groups"}, {"frequency_cm-1": 103, "symmetry": "Eg", "relative_intensity": null, "raman_active": true, "kinetic_energy": "Te 94%", "motion": "bends Ge₂Te₆ groups"}, {"frequency_cm-1": 108, "symmetry": "A1g", "relative_intensity": null, "raman_active": true, "kinetic_energy": "Te 100%", "motion": "bends Ge₂Te₆ groups"}, {"frequency_cm-1": 111, "symmetry": "Eu (⊥ c)", "relative_intensity": 66, "raman_active": false, "kinetic_energy": "Te 69%, As 30%", "motion": "bends Ge₂Te₆ groups"}, {"frequency_cm-1": 113, "symmetry": "Eg", "relative_intensity": null, "raman_active": true, "kinetic_energy": "As 91%"}, {"frequency_cm-1": 136, "symmetry": "A1g", "relative_intensity": null, "raman_active": true, "kinetic_energy": "Te 98%", "motion": "stretches Ge–Te symmetrically"}, {"frequency_cm-1": 139, "symmetry": "A2u (∥ c)", "relative_intensity": 4, "raman_active": false, "kinetic_energy": "Te 68%, As 18%", "motion": "stretches Ge–Te symmetrically"}, {"frequency_cm-1": 193, "symmetry": "A2u (∥ c)", "relative_intensity": 3, "raman_active": false, "kinetic_energy": "As 54%, Te 29%, Ge 17%"}, {"frequency_cm-1": 224, "symmetry": "Eg", "relative_intensity": null, "raman_active": true, "kinetic_energy": "Ge 70%, Te 27%", "motion": "stretches Ge–Te antisymmetrically"}, {"frequency_cm-1": 229, "symmetry": "Eu (⊥ c)", "relative_intensity": 30, "raman_active": false, "kinetic_energy": "Ge 72%, Te 27%", "motion": "stretches Ge–Te antisymmetrically"}, {"frequency_cm-1": 300, "symmetry": "A1g", "relative_intensity": null, "raman_active": true, "kinetic_energy": "Ge 98%", "motion": "stretches Ge–Ge"}]}, "structure": {"cell": {"a": 7.033, "c": 7.112}, "sites": [["Ge", "2e", 0, 0, 0.1668], ["As", "2c", "1/3", "2/3", 0], ["Te", "6k", 0.355, 0, 0.2624]], "relaxed_in": "r²SCAN+rVV10", "starting_structure": "a guess, made by putting other elements into another crystal's structure, and relaxing or resizing it with learned potentials"}, "ground_state": {"method": "r²SCAN+rVV10", "program": "dft", "energy_above_hull_meV_per_atom": 15, "magnetic_order": "none"}, "notes_on_the_results": {"notes": ["The Born charges, as means over directions and each element's atoms, are 1.85 for Ge, 5.53 for As and −2.46 for Te. A line's dipole needn't follow from the mean Born charges, since their principal values run from −0.30 to 2.93 for Ge, from 1.92 to 7.34 for As and from −3.66 to −0.14 for Te.", "The remaining notes are on the crystal's structure and ground state.", "In r²SCAN+rVV10, a gap as narrow as this crystal's is often half the real one, or less."]}, "run_times": {"this_property": ["r²SCAN+rVV10 finite-difference Γ-point phonons with their ground state (10 atoms, 150 k-points): 63 s on 16 vCPUs (AMD EPYC).", "r²SCAN DFPT permittivity and Born charges with their ground state (10 atoms, 150 k-points, further k-points of its own for the field's response): 86 s on 16 vCPUs (AMD EPYC).", "Together these used 40 vCPU-minutes."]}}